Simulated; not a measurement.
{"material": "amorphous Si₈₁Sc₁₁Y₈ oxide", "family": "silicate, aluminate and oxynitride glasses", "design": {"Al": 0, "Mg": 0, "Sr": 0, "La": 0, "Y": 8, "Sc": 11, "Ta": 0, "Ti": 0, "nitrogen": 0}, "nominal_atomic_percent": {"Si": 27.88, "Sc": 3.79, "Y": 2.75, "O": 65.58}, "method": "One small cell of this glass, which a learned potential quenched from the melt. r²SCAN in the DFT code relaxed the atoms without spin, in a cell whose volume the potential had set, and HSE06 was run on the result. A gap lies between a cell's highest filled and lowest empty levels at Γ, so tail and defect states count. The formation energy is from the elements' crystals and O₂ and N₂ molecules, with no correction. The quench is many orders of magnitude faster than any real melt's, and the glass has no hydrogen or pores, so a deposited film may be denser or lighter. This composition may crystallise or unmix when it is really melted.", "check_against_measurements": "None of these values has been checked against measurements.", "atoms_in_the_cell": {"O": 52, "Sc": 2, "Si": 23, "Y": 2}, "shows_crystalline_order": false, "formation_energy_ev_per_atom": -3.006, "r2scan_gap_ev": 4.672, "hse06_gap_ev": 5.77, "relaxation": {"converged": true, "steps": 8, "energy_change_ev": -0.123, "largest_force_left_ev_per_angstrom": 0.063}, "structure_from_the_learned_potential": {"cubic_cell_side_angstrom": 10.556, "positions_angstrom": {"O": [[7.099, 9.328, 6.843], [10.175, 9.758, 2.52], [1.472, 3.667, 2.095], [2.428, 0.195, 3.254], [2.911, 8.775, 5.032], [7.516, 1.32, 0.829], [7.119, 6.823, 7.867], [4.127, 6.444, 4.787], [7.195, 6.946, 5.238], [5.235, 8.89, 3.826], [9.345, 7.692, 9.007], [7.67, 10.024, 3.583], [0.513, 9.348, 10.205], [7.67, 3.245, 6.69], [5.622, 0.794, 2.602], [3.0, 5.655, 7.22], [4.785, 7.155, 0.804], [2.29, 4.814, 4.52], [1.067, 5.083, 8.809], [3.771, 3.146, 3.165], [9.503, 3.088, 2.159], [5.367, 2.899, 0.846], [3.996, 0.525, 5.39], [3.924, 1.772, 9.68], [6.481, 9.015, 1.477], [5.11, 8.075, 6.351], [7.28, 6.885, 10.522], [3.58, 4.262, 9.553], [10.438, 3.395, 10.321], [5.803, 1.573, 6.908], [9.361, 3.112, 4.781], [1.337, 0.22, 5.763], [7.093, 2.848, 3.078], [5.905, 0.041, 9.752], [7.734, 1.669, 8.793], [9.506, 1.215, 6.443], [3.874, 9.995, 8.361], [8.909, 7.669, 3.435], [3.191, 5.513, 1.951], [4.488, 4.029, 5.829], [5.913, 3.463, 8.811], [2.802, 6.596, 9.92], [8.363, 5.106, 3.622], [2.264, 7.933, 1.621], [8.558, 10.0, 9.771], [10.093, 3.508, 7.535], [6.648, 6.643, 2.568], [3.486, 10.321, 0.555], [9.708, 9.484, 5.139], [8.882, 5.193, 9.162], [0.997, 1.411, 1.134], [10.351, 9.702, 7.698]], "Sc": [[1.258, 9.641, 1.408], [5.223, 10.185, 6.971]], "Si": [[3.449, 5.228, 5.673], [7.445, 0.56, 9.93], [7.768, 6.593, 3.744], [9.222, 2.786, 6.372], [8.14, 6.654, 9.149], [6.764, 2.502, 7.808], [4.322, 8.02, 4.894], [6.447, 2.029, 1.781], [0.283, 2.852, 1.253], [6.773, 7.78, 6.589], [8.622, 3.544, 3.412], [9.163, 9.272, 3.63], [4.718, 3.175, 9.841], [2.681, 4.378, 2.978], [6.312, 7.402, 1.168], [9.877, 9.216, 9.176], [2.641, 5.419, 8.823], [3.197, 6.835, 0.953], [10.235, 4.294, 8.969], [2.607, 10.383, 4.821], [4.234, 0.125, 9.746], [10.374, 10.42, 6.267], [6.238, 9.77, 2.881]], "Y": [[5.134, 2.363, 4.849], [3.104, 1.58, 1.736]]}}, "structure_relaxed_by_dft": {"cubic_cell_side_angstrom": 10.556, "positions_angstrom": {"O": [[7.072, 9.332, 6.954], [10.219, 9.776, 2.604], [1.531, 3.612, 2.068], [2.41, 0.212, 3.26], [2.897, 8.772, 4.991], [7.589, 1.363, 0.833], [7.101, 6.791, 7.837], [4.129, 6.451, 4.746], [7.199, 7.03, 5.219], [5.21, 8.902, 3.771], [9.325, 7.691, 8.97], [7.663, 9.998, 3.589], [0.5, 9.276, 10.23], [7.687, 3.241, 6.722], [5.645, 0.8, 2.569], [3.007, 5.668, 7.197], [4.792, 7.166, 0.778], [2.293, 4.815, 4.502], [1.083, 5.078, 8.796], [3.79, 3.154, 3.17], [9.542, 3.149, 2.183], [5.401, 2.914, 0.842], [3.956, 0.534, 5.396], [3.88, 1.775, 9.745], [6.5, 9.002, 1.455], [5.104, 8.118, 6.307], [7.286, 6.877, 10.501], [3.605, 4.274, 9.535], [10.434, 3.421, 10.324], [5.822, 1.551, 6.885], [9.346, 3.115, 4.799], [1.299, 0.174, 5.745], [7.118, 2.85, 3.067], [5.907, 0.117, 9.827], [7.764, 1.629, 8.773], [9.502, 1.207, 6.432], [3.906, 9.993, 8.42], [8.924, 7.669, 3.39], [3.199, 5.502, 1.919], [4.491, 4.051, 5.813], [5.908, 3.407, 8.795], [2.794, 6.607, 9.904], [8.335, 5.122, 3.661], [2.283, 7.925, 1.628], [8.556, 9.98, 9.824], [10.123, 3.481, 7.538], [6.64, 6.656, 2.563], [3.476, 10.308, 0.603], [9.639, 9.432, 5.201], [8.885, 5.189, 9.123], [0.941, 1.395, 1.104], [10.342, 9.725, 7.739]], "Sc": [[1.246, 9.605, 1.417], [5.188, 10.183, 6.987]], "Si": [[3.445, 5.247, 5.648], [7.468, 0.559, 9.953], [7.762, 6.626, 3.739], [9.226, 2.776, 6.389], [8.13, 6.645, 9.115], [6.779, 2.461, 7.808], [4.317, 8.034, 4.856], [6.476, 2.039, 1.761], [0.285, 2.855, 1.24], [6.763, 7.804, 6.599], [8.629, 3.57, 3.429], [9.172, 9.262, 3.658], [4.716, 3.156, 9.839], [2.7, 4.382, 2.963], [6.32, 7.394, 1.145], [9.867, 9.204, 9.199], [2.654, 5.43, 8.808], [3.202, 6.841, 0.935], [10.245, 4.297, 8.957], [2.582, 10.377, 4.815], [4.238, 0.133, 9.807], [10.349, 10.392, 6.285], [6.247, 9.77, 2.852]], "Y": [[5.099, 2.362, 4.849], [3.031, 1.583, 1.742]]}}, "run_times": ["a learned potential's quench at 7 K/ps in LAMMPS, 4 melts to a run, 4 runs (398 to 401 atoms): 4,592 to 4,696 s each on 4 vCPUs (AMD EPYC, Intel Xeon).", "a learned potential's quench of 6 small cells in LAMMPS (81 atoms): 209 s on 4 vCPUs (AMD EPYC).", "r²SCAN relaxation, 6 runs (79 to 81 atoms): 36 to 65 s each on 16 vCPUs (AMD EPYC).", "r²SCAN single point, 6 runs (79 to 81 atoms): 6 to 15 s each on 16 vCPUs (AMD EPYC, Intel Xeon).", "HSE06 single point, 6 runs (79 to 81 atoms): 15 to 38 s each on 16 vCPUs (AMD EPYC, Intel Xeon)."]}